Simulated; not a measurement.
{"series": "The (110) films of NiAl (CsCl type), with H on the upper face", "what_changes": "the thickness", "about": "These values are gathered from the members' own records, and the series may have further members that aren't given here. A pair of members is compared in the methods that have both. The methods disagree on it if two put it in opposite orders, each by more than any stated margin, and it's otherwise too close to tell if one is within that margin. Signs are counted likewise. A percentage is null where the mean size is within the margin. Agreement between methods doesn't show that they're right.", "quantities": [{"quantity": "the ballistic conductance per area along [001], in 1/(fΩ m²)", "methods_and_checks": ["Plane-wave DFT in VASP, for perfect, free-standing cuts through the crystal, relaxed in r²SCAN, and scaled to each other method's lattice. The cover has one atom in each repeat of the bare film, or 8.6 per nm². It's perfectly ordered, so it changes the bands but scatters nothing. Its atoms lie 2.9 Å apart, in rows that are 4.0 Å apart and run at 0° to [001] and 90° to [1-10]. Sizes are nominal. The ballistic conductance counts the open channels at 300 K, and isn't a resistivity. It hasn't been checked against measurements."], "members": [{"member": "0.61 nm, of Al3Ni3H", "r²SCAN": 0.856, "PBEsol": 0.919, "RPBE": 0.905}, {"member": "1.21 nm, of Al6Ni6H", "r²SCAN": 0.758, "PBEsol": 0.771, "RPBE": 0.748}, {"member": "1.82 nm, of Al9Ni9H", "r²SCAN": 0.784, "PBEsol": 0.797, "RPBE": 0.789}, {"member": "3.04 nm, of Al15Ni15H", "r²SCAN": 0.832, "PBEsol": 0.837, "RPBE": 0.816}], "agreement": {"margin": 0.03, "all methods": {"on_each_member's_sign": {"agree": 4, "disagree": 0}, "on_each_pair's_order": {"agree": 3, "disagree": 0, "too_close_to_tell": 3}}, "PBEsol against r²SCAN": {"on_each_member's_sign": {"agree": 4, "disagree": 0}, "on_each_pair's_order": {"agree": 4, "disagree": 0, "too_close_to_tell": 2}, "mean_difference": 0.0235, "mean_absolute_difference_as_percent_of_the_mean_size": 2.9, "mean_absolute_difference_in_changes_between_members_as_percent_of_their_mean_size": 50.9}, "RPBE against r²SCAN": {"on_each_member's_sign": {"agree": 4, "disagree": 0}, "on_each_pair's_order": {"agree": 3, "disagree": 0, "too_close_to_tell": 3}, "mean_difference": 0.007, "mean_absolute_difference_as_percent_of_the_mean_size": 2.5, "mean_absolute_difference_in_changes_between_members_as_percent_of_their_mean_size": 61.4}}}, {"quantity": "the ballistic conductance per area along [1-10], in 1/(fΩ m²)", "methods_and_checks": ["Plane-wave DFT in VASP, for perfect, free-standing cuts through the crystal, relaxed in r²SCAN, and scaled to each other method's lattice. The cover has one atom in each repeat of the bare film, or 8.6 per nm². It's perfectly ordered, so it changes the bands but scatters nothing. Its atoms lie 2.9 Å apart, in rows that are 4.0 Å apart and run at 0° to [001] and 90° to [1-10]. Sizes are nominal. The ballistic conductance counts the open channels at 300 K, and isn't a resistivity. It hasn't been checked against measurements."], "members": [{"member": "0.61 nm, of Al3Ni3H", "r²SCAN": 0.708, "PBEsol": 0.784, "RPBE": 0.775}, {"member": "1.21 nm, of Al6Ni6H", "r²SCAN": 0.699, "PBEsol": 0.729, "RPBE": 0.712}, {"member": "1.82 nm, of Al9Ni9H", "r²SCAN": 0.714, "PBEsol": 0.735, "RPBE": 0.696}, {"member": "3.04 nm, of Al15Ni15H", "r²SCAN": 0.703, "PBEsol": 0.72, "RPBE": 0.695}], "agreement": {"margin": 0.03, "all methods": {"on_each_member's_sign": {"agree": 4, "disagree": 0}, "on_each_pair's_order": {"agree": 0, "disagree": 0, "too_close_to_tell": 6}}, "PBEsol against r²SCAN": {"on_each_member's_sign": {"agree": 4, "disagree": 0}, "on_each_pair's_order": {"agree": 0, "disagree": 0, "too_close_to_tell": 6}, "mean_difference": 0.036, "mean_absolute_difference_as_percent_of_the_mean_size": 5.1, "mean_absolute_difference_in_changes_between_members_as_percent_of_their_mean_size": null}, "RPBE against r²SCAN": {"on_each_member's_sign": {"agree": 4, "disagree": 0}, "on_each_pair's_order": {"agree": 0, "disagree": 0, "too_close_to_tell": 6}, "mean_difference": 0.0135, "mean_absolute_difference_as_percent_of_the_mean_size": 3.8, "mean_absolute_difference_in_changes_between_members_as_percent_of_their_mean_size": null}}}, {"quantity": "the adsorption energy over half a molecule, in eV", "methods_and_checks": ["Plane-wave DFT in VASP, for perfect, free-standing cuts through the crystal, relaxed in r²SCAN, and scaled to each other method's lattice. The cover has one atom in each repeat of the bare film, or 8.6 per nm². It's perfectly ordered, so it changes the bands but scatters nothing. Its atoms lie 2.9 Å apart, in rows that are 4.0 Å apart and run at 0° to [001] and 90° to [1-10]. Sizes are nominal. The ballistic conductance counts the open channels at 300 K, and isn't a resistivity. It hasn't been checked against measurements."], "members": [{"member": "0.61 nm, of Al3Ni3H", "r²SCAN": -0.36, "PBEsol": -0.47, "RPBE": -0.13}, {"member": "1.21 nm, of Al6Ni6H", "r²SCAN": -0.4, "PBEsol": -0.51, "RPBE": -0.16}, {"member": "1.82 nm, of Al9Ni9H", "r²SCAN": -0.39, "PBEsol": -0.5, "RPBE": -0.16}, {"member": "3.04 nm, of Al15Ni15H", "r²SCAN": -0.39, "PBEsol": -0.51, "RPBE": -0.16}], "agreement": {"margin": 0.03, "all methods": {"on_each_member's_sign": {"agree": 4, "disagree": 0}, "on_each_pair's_order": {"agree": 0, "disagree": 0, "too_close_to_tell": 6}}, "PBEsol against r²SCAN": {"on_each_member's_sign": {"agree": 4, "disagree": 0}, "on_each_pair's_order": {"agree": 1, "disagree": 0, "too_close_to_tell": 5}, "mean_difference": -0.112, "mean_absolute_difference_as_percent_of_the_mean_size": 29.2, "mean_absolute_difference_in_changes_between_members_as_percent_of_their_mean_size": null}, "RPBE against r²SCAN": {"on_each_member's_sign": {"agree": 4, "disagree": 0}, "on_each_pair's_order": {"agree": 0, "disagree": 0, "too_close_to_tell": 6}, "mean_difference": 0.233, "mean_absolute_difference_as_percent_of_the_mean_size": 60.4, "mean_absolute_difference_in_changes_between_members_as_percent_of_their_mean_size": null}}}]}